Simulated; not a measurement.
{"material": "I4/mcm TlSe(100) on Fd-3m Ge(111)", "family": "junctions of semiconductors and insulators", "design": {"substrate": "Ge", "film": "TlSe", "fit": 1}, "method": "One abrupt interface between two stoichiometric slabs in vacuum, at 0 K, with the film strained to the substrate. Indices are on the axes of each space group's standard setting. Each crystal was relaxed beforehand in r²SCAN+rVV10 in VASP. The learned potential PET-MAD ranked its faces and endings, and with D3 chose the arrangement, and but for magnetic metals and some other magnets set the film's thinning and inner displacements and each slab's far face, which DFT holds as they are. r²SCAN+rVV10 in our DFT code (PAW, 480 eV, dipole correction) relaxed up to 6 Å on each side of the interface, and the same atoms of each slab alone, for up to three pairs of endings. The values are those of the pair with the highest work of separation less the cost of its two cuts, which is the potential's less what the bare slabs gain in DFT. Band edges are those of the unstrained bulk crystals in HSE06, plus any spin–orbit shift from r²SCAN in VASP, lined up by the atoms' potentials in each slab's middle, and followed to the interface along any field there.", "check_against_measurements": {"summary": "The valence offsets were compared with published measurements on 103 pairs, whatever face was measured, and the conduction offsets on 40, many of them derived from measured gaps. They were 0.91 and 0.93 eV off (root mean square). Half of the valence offsets were within 0.38 eV, but 19 missed by over 1 eV, and the worst by 3.9 eV. Sorted afterwards, those with a face that is said to be made neutral by a partly filled plane, or with a warning of a field, did no better than predicting no change, and those with a gap of over 6 eV were about 1.2 eV off. The work and the dipole are unchecked. About a fifth of the library was added after this comparison: most of its magnets, ordered alloys and semimetals, every crystal of over 24 atoms, and those with Pr, Nd or a noble gas.", "properties": {"valence offset": {"bar": "missed, with a mean error in a change of 0.92 eV, against a bar of 0.35 and 1.76 for predicting no change", "least_change_taken_as_resolved": "0.95 eV"}, "conduction offset": {"bar": "missed, with a mean error in a change of 0.70 eV, against a bar of 0.35 and 1.42 for predicting no change", "least_change_taken_as_resolved": "0.95 eV"}}}, "known_limit": "Our DFT code often warns that a k-mesh, which is shifted off Γ, lacks the crystal's symmetry. For 107 bulk crystals with that warning, the HSE06 gaps were within 0.1 eV of VASP's. Its effect on the slabs is untested.", "warnings": ["Spin–orbit coupling may close or invert TlSe's gap, which these edges don't allow for, so they may be out by a few tenths of an eV.", "Nothing tests how far the two crystals would react in time, or whether this interface could be grown. Other faces, endings or oxygen contents can give very different values."], "caution": "Some of these results are doubtful; see the notes after them.", "substrate": {"formula": "Ge", "space_group": "Fd-3m", "lattice_lengths_A": [5.658, 5.658, 5.658], "face": "(111)", "cells_in_the_ending": 1, "outer_planes_before_relaxing": "Ge, Ge at 0.8 Å", "hse06_gap_eV": 0.67, "r2scan_rvv10_gap_without_spin_orbit_coupling_eV": 0.44, "spin_orbit_coupling_included": true, "bare_ionisation_energy_eV": 4.83, "bare_electron_affinity_eV": 4.15}, "film": {"formula": "TlSe", "space_group": "I4/mcm", "lattice_lengths_A": [8.043, 8.043, 7.039], "face": "(100)", "cells_in_the_ending": 1, "outer_planes_before_relaxing": "Se₂, Tl₄ at 1.4 Å, Se₂ at 2.9 Å", "on_the_relaxed_bare_face": "each element's outermost atom lies at a depth of 0.0 Å for Se and 1.3 Å for Tl", "note": "The lattice lengths are the unstrained crystal's, and the bare levels the strained film's.", "hse06_gap_eV": 0.52, "r2scan_rvv10_gap_without_spin_orbit_coupling_eV": 0.17, "spin_orbit_coupling_included": true, "bare_ionisation_energy_eV": 5.52, "bare_electron_affinity_eV": 5.0}, "fit": "1 cell of TlSe(100) on 4 of Ge(111), with [001] along [1-21], in 55.4 Å² and 108 atoms; the film is strained by −0.5% and −1.6% in the plane and +1.2% along its normal", "values": {"valence_offset_eV": -0.44, "conduction_offset_eV": -0.59, "work_of_separation_J_per_m2": 1.15, "shortest_distance_across_A": 2.36, "interface_dipole_eV": 0.26, "alignment": "staggered (type II), with the lower conduction edge in TlSe and the higher valence edge in Ge"}, "standard_errors": {"valence_offset_eV": 0.2, "conduction_offset_eV": 0.2, "interface_dipole_eV": 0.2}, "definitions": {"valence_offset_eV": "The film's valence edge less the substrate's.", "conduction_offset_eV": "The film's conduction edge less the substrate's.", "work_of_separation_J_per_m2": "The energy to part the interface into two relaxed slabs, with the film still strained.", "shortest_distance_across_A": "The shortest distance between an atom of the substrate and one of the film.", "interface_dipole_eV": "How far joining raises the film's levels against the substrate's, from where a common vacuum level puts them.", "standard_errors": "Rough allowances for tied endings, a field in a slab, charge in r²SCAN's bands or a semimetal's gap on the k-mesh. They aren't statistical, and leave out the method's own error."}, "search": ["the learned potential PET-MAD, with D3's dispersion, relaxed 32 placings, and has a work of separation of 1.11 J/m² for this one", "Ge ends, before relaxing and in one cell of its face, in Ge, Ge at 0.8 Å", "TlSe ends, before relaxing and in one cell of its face, in Se₂, Tl₄ at 1.4 Å, Se₂ at 2.9 Å", "the far face of Ge, away from the interface, is capped with hydrogen, which the count of atoms includes"], "other_endings": [], "bonding": "shortest distance across 2.36 Å (Se–Ge, the film's atom first); contacts within 1.17 times their covalent radii and 0.7 Å of both atoms' shortest: Se–Ge 3.6 per nm² at 2.36 Å, Tl–Ge 3.6 per nm² at 2.74 Å", "structure": {"cell_A": [[0.0, 6.93, 0.0], [-8.002, 0.0, 0.0], [0.0, 0.0, 61.44]], "symbols": "Ge Ge Ge Ge Ge Ge Ge Ge Ge Ge Ge Ge Ge Ge H Ge Ge Ge Ge Ge Ge Ge Ge Ge Ge Ge Ge Ge Ge H Ge Ge Ge Ge Ge Ge Ge Ge Ge Ge Ge Ge Ge Ge H Ge Ge Ge Ge Ge Ge Ge Ge Ge Ge Ge Ge Ge Ge H Se Se Tl Tl Tl Tl Se Se Se Se Tl Tl Tl Tl Se Se Se Se Tl Tl Tl Tl Se Se Se Se Tl Tl Tl Tl Se Se Se Se Tl Tl Tl Tl Se Se Se Se Tl Tl Tl Tl Se Se", "substrate_atoms": 60, "positions_from_the_learned_potential_A": [[-1.99, 1.16, 8.49], [-3.99, 2.31, 9.27], [-3.99, 2.31, 11.71], [-3.99, 0.0, 12.53], [-4.0, -0.0, 14.98], [-2.0, 1.15, 15.8], [-2.0, 1.15, 18.25], [-4.0, 2.31, 19.07], [-4.0, 2.31, 21.52], [-4.0, -0.0, 22.33], [-4.04, 6.92, 24.81], [-2.0, 1.14, 25.52], [-2.0, 1.17, 27.94], [-3.99, 2.25, 28.84], [-1.99, 1.16, 6.95], [-3.99, 4.62, 8.49], [-5.99, 5.78, 9.27], [-5.99, 5.78, 11.71], [-5.99, 3.47, 12.53], [-6.0, 3.46, 14.98], [-4.0, 4.62, 15.8], [-4.0, 4.62, 18.25], [-6.0, 5.77, 19.07], [-6.0, 5.77, 21.52], [-6.0, 3.46, 22.33], [-5.97, 3.45, 24.8], [-3.98, 4.62, 25.7], [-3.93, 4.65, 28.2], [-6.04, 5.72, 28.84], [-3.99, 4.62, 6.95], [-5.99, 1.16, 8.49], [-7.99, 2.31, 9.27], [-7.99, 2.31, 11.71], [-7.99, 0.0, 12.53], [0.0, 0.0, 14.98], [-6.0, 1.15, 15.8], [-6.0, 1.15, 18.25], [-8.0, 2.31, 19.07], [-8.0, 2.31, 21.52], [0.0, 0.0, 22.33], [-7.99, 0.0, 24.76], [-6.04, 1.16, 25.7], [-6.1, 1.18, 28.2], [-0.13, 2.41, 28.93], [-5.99, 1.16, 6.95], [-7.99, 4.62, 8.49], [-1.99, 5.78, 9.27], [-1.99, 5.78, 11.71], [-1.99, 3.47, 12.53], [-2.0, 3.46, 14.98], [-0.0, 4.62, 15.8], [-0.0, 4.62, 18.25], [-2.0, 5.77, 19.07], [-2.0, 5.77, 21.52], [-2.0, 3.46, 22.33], [-2.02, 3.46, 24.76], [-0.01, 4.61, 25.52], [-0.03, 4.63, 27.94], [-1.89, 5.87, 28.93], [-7.99, 4.62, 6.95], [-6.53, 1.82, 54.49], [-3.54, 5.29, 54.49], [-1.03, 0.12, 52.92], [-1.04, 3.58, 52.92], [-5.03, 0.09, 53.15], [-5.04, 3.56, 53.17], [-3.6, 1.83, 51.63], [-6.47, 5.28, 51.64], [-2.47, 5.27, 50.45], [-7.6, 1.84, 50.45], [-5.03, 3.57, 48.99], [-5.03, 0.1, 48.99], [-1.03, 3.55, 48.96], [-1.03, 0.09, 49.02], [-7.61, 5.31, 47.51], [-2.46, 1.8, 47.52], [-6.46, 1.8, 46.39], [-3.6, 5.32, 46.39], [-1.03, 0.1, 44.92], [-1.03, 3.57, 44.92], [-5.03, 0.09, 44.89], [-5.03, 3.55, 44.95], [-3.6, 1.85, 43.44], [-6.46, 5.26, 43.44], [-2.46, 5.26, 42.32], [-7.6, 1.85, 42.32], [-5.03, 3.57, 40.85], [-5.03, 0.1, 40.85], [-1.03, 3.55, 40.82], [-1.03, 0.09, 40.88], [-7.61, 5.31, 39.37], [-2.46, 1.8, 39.37], [-6.46, 1.8, 38.25], [-3.6, 5.32, 38.25], [-1.03, 0.1, 36.78], [-1.03, 3.57, 36.78], [-5.03, 0.09, 36.75], [-5.03, 3.55, 36.81], [-3.55, 1.83, 35.35], [-6.52, 5.26, 35.35], [-2.02, 4.43, 33.3], [-0.03, 0.96, 33.31], [-5.55, 2.88, 33.12], [-4.5, 6.35, 33.12], [-1.0, 2.69, 31.52], [-1.03, 6.15, 31.52], [-6.38, 5.11, 31.07], [-3.64, 1.64, 31.08]], "relaxed_positions_A": [[-1.99, 1.16, 8.49], [-3.99, 2.31, 9.27], [-3.99, 2.31, 11.71], [-3.99, 0.0, 12.53], [-4.0, 0.0, 14.98], [-2.0, 1.15, 15.8], [-2.0, 1.15, 18.25], [-4.0, 2.31, 19.07], [-4.0, 2.31, 21.52], [-4.0, 0.0, 22.33], [-4.04, 6.93, 24.81], [-2.0, 1.15, 25.53], [-2.0, 1.18, 27.95], [-4.0, 2.26, 28.82], [-1.99, 1.16, 6.95], [-3.99, 4.62, 8.49], [-5.99, 5.78, 9.27], [-5.99, 5.78, 11.71], [-5.99, 3.47, 12.53], [-6.0, 3.46, 14.98], [-4.0, 4.62, 15.8], [-4.0, 4.62, 18.25], [-6.0, 5.77, 19.07], [-6.0, 5.77, 21.52], [-6.0, 3.46, 22.33], [-5.98, 3.47, 24.81], [-3.97, 4.63, 25.68], [-3.92, 4.64, 28.18], [-6.02, 5.72, 28.82], [-3.99, 4.62, 6.95], [-5.99, 1.16, 8.49], [-7.99, 2.31, 9.27], [-7.99, 2.31, 11.71], [-7.99, 0.0, 12.53], [0.0, 0.0, 14.98], [-6.0, 1.15, 15.8], [-6.0, 1.15, 18.25], [-8.0, 2.31, 19.07], [-8.0, 2.31, 21.52], [0.0, 0.0, 22.33], [-8.0, 0.01, 24.77], [-6.04, 1.16, 25.68], [-6.1, 1.18, 28.18], [-0.13, 2.4, 28.92], [-5.99, 1.16, 6.95], [-7.99, 4.62, 8.49], [-1.99, 5.78, 9.27], [-1.99, 5.78, 11.71], [-1.99, 3.47, 12.53], [-2.0, 3.46, 14.98], [0.0, 4.62, 15.8], [0.0, 4.62, 18.25], [-2.0, 5.77, 19.07], [-2.0, 5.77, 21.52], [-2.0, 3.46, 22.33], [-2.02, 3.47, 24.77], [-0.01, 4.61, 25.53], [-0.02, 4.64, 27.95], [-1.89, 5.86, 28.92], [-7.99, 4.62, 6.95], [-6.53, 1.86, 54.38], [-3.54, 5.33, 54.38], [-1.03, 0.16, 52.81], [-1.04, 3.62, 52.8], [-5.04, 0.13, 53.04], [-5.04, 3.6, 53.06], [-3.6, 1.87, 51.52], [-6.47, 5.32, 51.52], [-2.47, 5.31, 50.34], [-7.6, 1.88, 50.34], [-5.03, 3.61, 48.88], [-5.03, 0.14, 48.88], [-1.03, 3.59, 48.85], [-1.03, 0.13, 48.91], [-7.61, 5.35, 47.4], [-2.46, 1.84, 47.4], [-6.46, 1.84, 46.28], [-3.6, 5.36, 46.28], [-1.03, 0.14, 44.81], [-1.03, 3.61, 44.81], [-5.03, 0.13, 44.78], [-5.03, 3.59, 44.84], [-3.6, 1.89, 43.33], [-6.46, 5.3, 43.33], [-2.46, 5.3, 42.21], [-7.6, 1.89, 42.21], [-5.03, 3.61, 40.74], [-5.03, 0.14, 40.74], [-1.03, 3.59, 40.7], [-1.03, 0.13, 40.77], [-7.61, 5.35, 39.26], [-2.46, 1.84, 39.26], [-6.46, 1.84, 38.14], [-3.6, 5.36, 38.14], [-1.03, 0.14, 36.67], [-1.03, 3.61, 36.66], [-5.03, 0.13, 36.63], [-5.03, 3.59, 36.7], [-3.53, 1.86, 35.25], [-6.53, 5.3, 35.25], [-1.97, 4.37, 33.32], [-0.07, 0.9, 33.32], [-5.69, 2.88, 33.08], [-4.34, 6.34, 33.08], [-1.06, 2.61, 31.49], [-0.97, 6.07, 31.49], [-6.31, 5.17, 31.09], [-3.72, 1.7, 31.09]], "largest_force_eV_per_A": 0.019}, "notes_on_the_results": {"warnings": ["In r²SCAN's narrower gaps the two crystals' bands overlap, so charge that passes between them may make the offsets too small.", "The joined cell has rearranged, moving an atom of Tl in TlSe by 1.5 Å, and another search could end elsewhere."]}, "run_times": ["structure search with the learned potential PET-MAD and D3 (108 atoms): 207 s on 16 vCPUs (AMD EPYC).", "r²SCAN+rVV10 potentials and edges of a bulk crystal in our DFT code, 2 runs (2 to 8 atoms): 3 to 18 s each on 16 vCPUs (AMD EPYC, Intel Xeon).", "HSE06 band edges of a bulk crystal in our DFT code, 2 runs (2 to 8 atoms): 4 to 10 s each on 16 vCPUs (AMD EPYC).", "r²SCAN+rVV10 relaxation of a slab in our DFT code, 3 runs (48 to 108 atoms): 90 to 230 s each on 16 vCPUs (AMD EPYC).", "r²SCAN+rVV10 single point of a slab in our DFT code, 3 runs (48 to 108 atoms): 66 to 176 s each on 16 vCPUs (AMD EPYC, Intel Xeon)."]}